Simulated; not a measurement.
{"property": "energy of slip along a plane", "host": "GaN", "host_structure": "wurtzite", "slip": "slip by 1/3[2 -1 -1 0] on (0 0 0 1), in the shuffle set", "series": ["The slip by 1/3[2 -1 -1 0] on (0 0 0 1), in the shuffle set in wurtzite crystals", "Slip in wurtzite GaN"], "definition": "It's the generalised stacking-fault energy: the excess over the perfect crystal, for each unit of area, as the crystal above a plane slips on that below. Its highest value is the unstable fault energy, and isn't a dislocation's Peierls barrier. On the straight path the atoms and the cell relax only along the normal. Its second half mirrors its first. On the free path they also relax sideways, at right angles to the vector. No atom relaxes along the vector, and the plane keeps its smallest cell, so a lower route may exist. Where the plane has unlike gaps between its layers of atoms, the curve is for one of them, which the structure shows.", "method": "r²SCAN, with plane waves and PAW, in a leaning periodic cell of 16 atoms with no vacuum, and one slip plane in its 21 Å. The learned potential PET-MAD mapped 121 shifts, up to 1.1 Å to either side of the straight path. Its lowest route gave the free path's starts. The plane waves faded out smoothly about a cutoff of 510 eV, with Gaussian smearing of 0.05 eV, and energies are taken to zero width. It was relaxed on 9×9×1 (generalised) k-points, and its energy is on 14×14×1 (generalised). The DFT code's search for lower electronic states ran on each final structure, and included magnetic ones. HSE06, PBEsol and LDA repeated the highest points as single points on r²SCAN's structures, at 480, 480 and 480 eV. The structures were scaled by 1.000 for PBEsol and 0.991 for LDA, which brings the pure host to that functional's own volume. HSE06 took the coarser mesh, and its energies add r²SCAN's change from that to the finer one. There is no spin–orbit coupling, and no vibration or temperature. Neighbours are listed out to 2.37 Å, or to 1.22 times the nearest one's distance if that is more.", "known_errors": "The energy of slip hasn't been checked against measurements. Cells half as long again moved six curves' tops by 0.3% on average. A search on a wider grid, with about four times the points, found no lower unbroken path for any of 20 curves drawn at random.", "geometry_r2SCAN": {"vector_in_the_printed_cells_ang": [-1.592, 2.757, 0.0], "its_length_ang": 3.184, "gap_between_the_atomic_planes_ang": 1.953}, "straight_path": {"highest_energy_mJ_per_m2": {"r2SCAN": 2556, "HSE06": 2624, "PBEsol": 2374, "LDA": 2503}, "agreement": "The methods agree on the sign. They span 250, or 10% of their mean size.", "its_share_of_the_vector": 0.5, "steepest_slope_r2SCAN_GPa": 26.26, "curve_r2SCAN": {"share_of_the_vector": [0.083, 0.167, 0.25, 0.333, 0.417, 0.5], "energy_mJ_per_m2": [123, 489, 1068, 1754, 2331, 2556], "restoring_stress_GPa": [9.28, 18.15, 24.86, 25.47, 16.33, 0.0], "expansion_along_the_normal_ang": [0.0, 0.0, 0.02, 0.04, 0.08, 0.09], "gap_on_the_mesh_eV": [2.78, 2.69, 2.54, 2.36, 2.14, 2.04], "shortest_distance_across_the_plane_ang": ["Ga–N 1.96", "Ga–N 2.00", "Ga–N 2.07", "Ga–N 2.19", "Ga–N 2.35", "Ga–N 2.52"]}, "at_the_highest_point_r2SCAN": {"on_the_coarser_mesh_mJ_per_m2": 2556, "nearest_inequivalent_atoms": [{"element": "Ga", "height_ang": -3.61, "neighbours_ang": "3 N at 1.944, 1 N at 1.961", "bader_charge_e": 1.66}, {"element": "N", "height_ang": -1.65, "neighbours_ang": "4 Ga at 1.958", "bader_charge_e": -1.61}, {"element": "Ga", "height_ang": -0.98, "neighbours_ang": "3 N at 1.957", "bader_charge_e": 1.65}, {"element": "N", "height_ang": 0.98, "neighbours_ang": "3 Ga at 1.965", "bader_charge_e": -1.65}, {"element": "Ga", "height_ang": 1.67, "neighbours_ang": "1 N at 1.958, 3 N at 1.965", "bader_charge_e": 1.61}, {"element": "N", "height_ang": 3.63, "neighbours_ang": "3 Ga at 1.943, 1 Ga at 1.958", "bader_charge_e": -1.66}], "cell_ang": [[3.184, 0.0, 0.0], [1.592, 2.757, 0.0], [-0.796, 1.379, 20.827]], "atoms_ang": ["N 3.184 1.838 0.934", "Ga 1.592 0.919 1.568", "N 1.592 0.919 3.525", "Ga 3.184 1.838 4.159", "N 3.184 1.838 6.116", "Ga 1.592 0.919 6.751", "N 1.592 0.919 8.712", "Ga 3.184 1.838 9.382", "N 2.388 3.217 11.340", "Ga 0.796 2.298 12.033", "N 0.796 2.298 13.992", "Ga 2.388 3.217 14.621", "N 2.388 3.217 16.579", "Ga 0.796 2.298 17.212", "N 0.796 2.298 19.170", "Ga 2.388 3.217 19.804"]}}, "free_path": {"highest_energy_mJ_per_m2": {"r2SCAN": 2438, "HSE06": 2512, "PBEsol": 2263, "LDA": 2382}, "agreement": "The methods agree on the sign. They span 249, or 10% of their mean size.", "its_share_of_the_vector": 0.5, "curve_r2SCAN": {"share_of_the_vector": [0.083, 0.167, 0.25, 0.333, 0.417, 0.5, 0.583, 0.667, 0.75, 0.833, 0.917], "energy_mJ_per_m2": [123, 486, 1050, 1704, 2237, 2438, 2237, 1704, 1050, 486, 123], "restoring_stress_GPa": [9.25, 17.87, 24.02, 23.9, 14.78, 0.0, -14.78, -23.89, -24.02, -17.87, -9.25], "expansion_along_the_normal_ang": [0.0, 0.0, 0.01, 0.03, 0.05, 0.06, 0.05, 0.03, 0.01, 0.0, 0.0], "move_to_the_side_ang": [0.01, 0.04, 0.09, 0.18, 0.27, 0.32, 0.27, 0.18, 0.09, 0.04, 0.01], "gap_on_the_mesh_eV": [2.78, 2.69, 2.56, 2.4, 2.24, 2.17, 2.24, 2.4, 2.56, 2.69, 2.78], "shortest_distance_across_the_plane_ang": ["Ga–N 1.96", "Ga–N 2.00", "Ga–N 2.07", "Ga–N 2.18", "Ga–N 2.34", "Ga–N 2.51", "Ga–N 2.34", "Ga–N 2.18", "Ga–N 2.07", "Ga–N 2.00", "Ga–N 1.96"]}, "at_the_highest_point_r2SCAN": {"on_the_coarser_mesh_mJ_per_m2": 2438, "nearest_inequivalent_atoms": [{"element": "Ga", "height_ang": -3.58, "neighbours_ang": "3 N at 1.945, 1 N at 1.959", "bader_charge_e": 1.66}, {"element": "N", "height_ang": -1.62, "neighbours_ang": "1 Ga at 1.915, 1 Ga at 1.959, 2 Ga at 1.971", "bader_charge_e": -1.62}, {"element": "Ga", "height_ang": -0.96, "neighbours_ang": "1 N at 1.915, 2 N at 1.971", "bader_charge_e": 1.66}, {"element": "N", "height_ang": 0.96, "neighbours_ang": "1 Ga at 1.934, 2 Ga at 1.988", "bader_charge_e": -1.64}, {"element": "Ga", "height_ang": 1.67, "neighbours_ang": "1 N at 1.934, 1 N at 1.956, 2 N at 1.988", "bader_charge_e": 1.6}, {"element": "N", "height_ang": 3.63, "neighbours_ang": "3 Ga at 1.943, 1 Ga at 1.956", "bader_charge_e": -1.66}], "cell_ang": [[3.184, 0.0, 0.0], [1.592, 2.757, 0.0], [-1.072, 1.219, 20.798]], "atoms_ang": ["N 3.232 1.866 0.948", "Ga 1.640 0.947 1.584", "N 1.639 0.946 3.540", "Ga 3.231 1.866 4.176", "N 3.231 1.865 6.132", "Ga 1.638 0.946 6.768", "N 1.602 0.925 8.727", "Ga 3.160 1.824 9.384", "N 2.159 3.084 11.311", "Ga 0.600 2.185 12.020", "N 0.567 2.166 13.975", "Ga 2.160 3.085 14.606", "N 2.160 3.085 16.563", "Ga 0.568 2.166 17.198", "N 0.568 2.166 19.154", "Ga 2.160 3.085 19.790"]}}, "perfect_crystal_r2SCAN": {"space_group": "P6_3mc (186)", "unstrained_cell_to_which_the_indices_refer": {"a_ang": 3.184, "b_ang": 3.184, "c_ang": 5.184, "alpha": 90.0, "beta": 90.0, "gamma": 120.0}, "bulk_modulus_at_fixed_shape_and_sites_GPa": 197, "unstrained_gap_eV": 2.37, "atoms": [{"element": "N", "neighbours_ang": "3 Ga at 1.946, 1 Ga at 1.953", "bader_charge_e": -1.67}, {"element": "Ga", "neighbours_ang": "3 N at 1.946, 1 N at 1.953", "bader_charge_e": 1.67}]}, "run_times": ["r²SCAN relaxation of the perfect crystal, in the DFT code (4 atoms): 12 s on 8 vCPUs (AMD EPYC).", "a search of paths of slip on the learned potential PET-MAD (12 atoms): 23 s on 16 vCPUs (Intel Xeon).", "r²SCAN single points of the perfect crystal, in the DFT code (16 atoms): 12 s on 8 vCPUs (AMD EPYC).", "r²SCAN relaxations and single points along a slip, in the DFT code, 3 runs (16 atoms): 34 to 353 s each on 16 vCPUs (AMD EPYC).", "HSE06 single points on r²SCAN's structures, in the DFT code (16 atoms): 18 s on one H200.", "PBEsol search for the perfect crystal's volume, in the DFT code (4 atoms): 4 s on 8 vCPUs (AMD EPYC).", "PBEsol single points on r²SCAN's structures, in the DFT code (16 atoms): 37 s on 16 vCPUs (AMD EPYC).", "LDA search for the perfect crystal's volume, in the DFT code (4 atoms): 4 s on 8 vCPUs (AMD EPYC).", "LDA single points on r²SCAN's structures, in the DFT code (16 atoms): 28 s on 16 vCPUs (AMD EPYC)."]}